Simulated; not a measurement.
{"material": "P6/mmm ScB₂(10-11) on Fm-3m CaS(100)", "family": "metals on semiconductors and insulators", "design": {"substrate": "CaS", "film": "ScB2", "fit": 1}, "method": "One abrupt interface between two stoichiometric slabs in vacuum, at 0 K, with the film strained to the substrate. Indices are on the axes of each space group's standard setting. Each crystal was relaxed beforehand in r²SCAN+rVV10 in VASP. The learned potential PET-MAD ranked its faces and endings, and with D3 chose the arrangement, and but for magnetic metals and some other magnets set the film's thinning and inner displacements and each slab's far face, which DFT holds as they are. r²SCAN+rVV10 in our DFT code (PAW, 480 eV, dipole correction) relaxed up to 6 Å on each side of the interface, and the same atoms of each slab alone, for up to three pairs of endings. The values are those of the pair with the highest work of separation less the cost of its two cuts, which is the potential's less what the bare slabs gain in DFT. Band edges are those of the unstrained bulk crystals in HSE06, plus any spin–orbit shift from r²SCAN in VASP, lined up by the atoms' potentials in each slab's middle, and followed to the interface along any field there.", "check_against_measurements": {"summary": "The barriers were compared with published measurements on 249 pairs, whatever face was measured and with a pair's two barriers related by its measured gap, and were 0.45 eV off for electrons and 0.53 for holes (root mean square), with the largest misses on wide gaps. Their differences between two substrates under one metal beat predicting none, though for electrons only narrowly without the gaps of over 5 eV, but those between two metals on one substrate didn't: they were 0.44 eV off against 0.38, though 70% of those measured at 0.2 eV or more had the right sign. The works were compared with those of 62 pairs, mostly from liquid drops on ceramics or glass and then raised by 28% (the median by which the solid metals' calculated surface energies exceed their liquids' measured surface tensions), and were 0.76 J/m² too high on average, most of all on nitrides, SiC and diamond, and their differences were worse than predicting none (1.04 against 0.54 J/m²). The dipole is unchecked. Where two metals' barriers were calculated to differ by 0.65 eV or more, the measured difference was typically a third of that, so a ranking of metals is the calculation's, and may not hold in real contacts. The 25 electron barriers that were calculated at 0.6 eV or less, with 1.5 eV or more for holes, were 0.5 eV too low on average. About a fifth of the library was added after this comparison: most of its magnets, ordered alloys and semimetals, every crystal of over 24 atoms, and those with Pr, Nd or a noble gas. Eleven electron barriers with those metals, seven of them Cr's, were then 0.77 eV off, or 0.43 without Cr on BN, which was 2.2 eV too low. Three more were stopped unfinished.", "properties": {"electron barrier": {"bar": "missed, with an error in a change of substrate of 0.63 eV, against a bar of 0.40 and 1.31 for predicting no change", "least_change_taken_as_resolved": "0.65 eV"}, "hole barrier": {"bar": "missed, with an error in a change of substrate of 0.80 eV, against a bar of 0.40 and 1.71 for predicting no change", "least_change_taken_as_resolved": "0.8 eV"}}, "failed": {"a barrier's change between two metals on one substrate": "an error of 0.44 eV, against a bar of 0.40 and 0.38 for predicting no change", "work of separation": "an error in a change of 1.04 J/m², against a bar of 0.45 and 0.54 for predicting no change"}}, "known_limit": "Against measurements of liquid metals on crystals with a gap, this method's works of separation did worse than predicting no change. They are those of ideal, clean faces, and can be many times the measured ones, above all on diamond, SiC and nitrides. Our DFT code often warns that a k-mesh, which is shifted off Γ, lacks the crystal's symmetry. For 107 bulk crystals with that warning, the HSE06 gaps were within 0.1 eV of VASP's. Its effect on the slabs is untested.", "warnings": ["Nothing tests how far the two crystals would react in time, or whether this interface could be grown. Other faces, endings or oxygen contents can give very different values."], "caution": "Some of these results are doubtful; see the notes after them.", "substrate": {"formula": "CaS", "space_group": "Fm-3m", "lattice_lengths_A": [5.684, 5.684, 5.684], "face": "(100)", "cells_in_the_ending": 1, "outer_planes_before_relaxing": "CaS, CaS at 2.8 Å", "on_the_relaxed_bare_face": "each element's outermost atom lies at a depth of 0.0 Å for S and 0.1 Å for Ca", "hse06_gap_eV": 3.4, "r2scan_rvv10_gap_without_spin_orbit_coupling_eV": 2.75, "spin_orbit_coupling_included": false, "bare_ionisation_energy_eV": 5.33, "bare_electron_affinity_eV": 1.94}, "film": {"formula": "ScB2", "space_group": "P6/mmm", "lattice_lengths_A": [3.143, 3.143, 3.53], "face": "(10-11)", "cells_in_the_ending": 1, "outer_planes_before_relaxing": "B, Sc at 0.4 Å, B at 0.7 Å, B at 2.2 Å", "on_the_relaxed_bare_face": "each element's outermost atom lies at a depth of 0.0 Å for B and 0.1 Å for Sc", "note": "The lattice lengths are the unstrained crystal's, and the bare levels the strained film's.", "bare_work_function_eV": 3.78}, "fit": "6 cells of ScB₂(10-11) on 5 of CaS(100), with [1-210] along [01-3], in 80.8 Å² and 178 atoms; the film is strained by +0.8% and −4.7% in the plane and +0.5% along its normal", "values": {"electron_barrier_eV": 0.27, "hole_barrier_eV": 3.13, "work_of_separation_J_per_m2": 0.84, "shortest_distance_across_A": 2.0, "interface_dipole_eV": 1.57}, "standard_errors": {"electron_barrier_eV": 0.2, "hole_barrier_eV": 0.2, "interface_dipole_eV": 0.2}, "definitions": {"electron_barrier_eV": "The substrate's conduction edge less the Fermi level.", "hole_barrier_eV": "The Fermi level less the substrate's valence edge.", "work_of_separation_J_per_m2": "The energy to part the interface into two relaxed slabs, with the film still strained.", "shortest_distance_across_A": "The shortest distance between an atom of the substrate and one of the film.", "interface_dipole_eV": "How far joining raises the film's levels against the substrate's, from where a common vacuum level puts them.", "standard_errors": "Rough allowances for tied endings, a field in a slab, charge in r²SCAN's bands or a semimetal's gap on the k-mesh. They aren't statistical, and leave out the method's own error."}, "search": ["the learned potential PET-MAD, with D3's dispersion, relaxed 32 placings, and has a work of separation of 1.12 J/m² for this one", "CaS ends, before relaxing and in one cell of its face, in CaS, CaS at 2.8 Å", "ScB₂ ends, before relaxing and in one cell of its face, in B, Sc at 0.4 Å, B at 0.7 Å, B at 2.2 Å"], "other_endings": [], "bonding": "shortest distance across 2.00 Å (B–S, the film's atom first); contacts within 1.17 times their covalent radii and 0.7 Å of both atoms' shortest: B–S 1.2 per nm² at 2.00 Å, B–Ca 5.0 per nm² at 2.63–3.01 Å, Sc–S 5.0 per nm² at 2.90–3.11 Å, Sc–Ca 6.2 per nm² at 3.24–3.43 Å", "structure": {"cell_A": [[4.019, 8.039, 0.0], [-8.039, 4.019, 0.0], [0.0, 0.0, 44.8]], "symbols": "Ca S Ca S Ca S Ca S Ca S Ca S Ca S Ca S Ca S Ca S Ca S Ca S Ca S Ca S Ca S Ca S Ca S Ca S Ca S Ca S Ca S Ca S Ca S Ca S Ca S Ca S Ca S Ca S Ca S Ca S Ca S Ca S Ca S Ca S Ca S B Sc B B Sc B B Sc B B Sc B B Sc B B Sc B B Sc B B Sc B B Sc B B Sc B B Sc B B Sc B B Sc B B Sc B B Sc B B Sc B B Sc B B Sc B B Sc B B Sc B B Sc B B Sc B B Sc B B Sc B B Sc B B Sc B B Sc B B Sc B B Sc B B Sc B B Sc B B Sc B B Sc B B Sc B B Sc B B Sc B", "substrate_atoms": 70, "positions_from_the_learned_potential_A": [[-4.02, 4.02, 7.05], [-2.01, 6.03, 6.97], [-2.01, 6.03, 9.8], [-4.02, 4.02, 9.84], [-4.02, 4.02, 12.66], [-2.01, 6.03, 12.66], [-2.01, 6.03, 15.5], [-4.02, 4.02, 15.5], [-4.02, 4.02, 18.35], [-2.01, 6.03, 18.35], [-1.98, 5.99, 21.18], [-4.01, 4.06, 21.19], [-4.14, 3.99, 24.08], [-1.7, 5.99, 24.4], [-4.02, 8.04, 7.05], [-2.01, 10.05, 6.97], [-2.01, 10.05, 9.8], [-4.02, 8.04, 9.84], [-4.02, 8.04, 12.66], [-2.01, 10.05, 12.66], [-2.01, 10.05, 15.5], [-4.02, 8.04, 15.5], [-4.02, 8.04, 18.35], [-2.01, 10.05, 18.35], [-2.04, 10.08, 21.11], [-4.02, 8.01, 21.25], [-3.7, 7.9, 24.12], [-2.17, 10.15, 23.78], [-4.02, 12.06, 7.05], [-6.03, 6.03, 6.97], [-6.03, 6.03, 9.8], [-4.02, 12.06, 9.84], [0.0, 0.0, 12.66], [-6.03, 6.03, 12.66], [-6.03, 6.03, 15.5], [0.0, 0.0, 15.5], [0.0, 0.0, 18.35], [-6.03, 6.03, 18.35], [-6.03, 6.02, 21.2], [3.94, 8.05, 21.17], [-0.11, 0.09, 23.96], [-6.0, 5.98, 24.1], [0.0, 4.02, 7.05], [2.01, 6.03, 6.97], [2.01, 6.03, 9.8], [0.0, 4.02, 9.84], [0.0, 4.02, 12.66], [2.01, 6.03, 12.66], [2.01, 6.03, 15.5], [0.0, 4.02, 15.5], [0.0, 4.02, 18.35], [2.01, 6.03, 18.35], [2.03, 5.99, 21.09], [0.04, 4.04, 21.28], [0.14, 3.92, 24.22], [2.39, 5.72, 24.85], [0.0, 8.04, 7.05], [-2.01, 2.01, 6.97], [-2.01, 2.01, 9.8], [0.0, 8.04, 9.84], [0.0, 8.04, 12.66], [-2.01, 2.01, 12.66], [-2.01, 2.01, 15.5], [0.0, 8.04, 15.5], [0.0, 8.04, 18.35], [-2.01, 2.01, 18.35], [-2.04, 2.06, 21.18], [0.01, 7.99, 21.2], [-0.13, 8.29, 23.93], [-2.15, 2.06, 24.0], [-4.29, 4.0, 37.83], [-6.68, 3.52, 37.75], [-4.44, 2.4, 37.36], [-3.39, 1.88, 35.89], [-4.5, 4.11, 35.47], [-6.94, 3.65, 35.18], [-5.96, 3.16, 33.72], [-3.7, 2.03, 33.36], [-4.8, 4.26, 33.01], [-3.8, 3.76, 31.57], [-6.24, 3.3, 31.2], [-3.98, 2.17, 30.86], [-6.35, 5.02, 29.4], [-4.09, 3.9, 29.1], [-6.53, 3.45, 28.67], [-5.5, 2.93, 27.23], [-6.61, 5.2, 26.78], [-4.31, 4.01, 26.74], [-1.61, 9.36, 37.83], [-4.0, 8.88, 37.75], [-1.76, 7.76, 37.36], [-0.71, 7.24, 35.89], [-1.82, 9.47, 35.47], [-4.26, 9.01, 35.18], [-3.28, 8.52, 33.72], [-1.02, 7.39, 33.36], [-2.12, 9.61, 33.01], [-1.12, 9.11, 31.57], [-3.56, 8.66, 31.2], [-1.3, 7.53, 30.86], [-3.67, 10.39, 29.39], [-1.41, 9.26, 29.09], [-3.88, 8.82, 28.68], [-2.86, 8.33, 27.16], [-3.91, 10.53, 26.82], [-1.59, 9.36, 26.7], [-0.94, 0.65, 37.83], [0.69, 8.21, 37.75], [2.93, 7.09, 37.36], [-4.06, 10.59, 35.89], [-1.15, 0.76, 35.47], [0.43, 8.34, 35.18], [1.41, 7.85, 33.72], [-4.36, 10.74, 33.36], [-1.45, 0.91, 33.01], [-0.45, 0.41, 31.57], [1.13, 7.99, 31.21], [3.38, 6.86, 30.85], [-3.0, 1.67, 29.4], [-0.74, 0.55, 29.1], [0.84, 8.14, 28.68], [1.83, 7.66, 27.21], [-3.22, 1.83, 26.8], [-0.93, 0.65, 26.72], [-2.95, 6.68, 37.83], [-5.34, 6.2, 37.75], [-3.1, 5.08, 37.36], [-2.05, 4.56, 35.89], [-3.16, 6.79, 35.47], [-5.6, 6.33, 35.18], [-4.62, 5.84, 33.72], [-2.36, 4.71, 33.36], [-3.46, 6.94, 33.01], [-2.46, 6.44, 31.57], [-4.9, 5.99, 31.21], [-2.64, 4.85, 30.86], [-5.02, 7.72, 29.4], [-2.75, 6.59, 29.1], [-5.22, 6.13, 28.7], [-4.2, 5.61, 27.25], [-5.35, 7.85, 26.88], [-3.15, 6.76, 26.8], [1.74, 6.01, 37.83], [-0.65, 5.53, 37.75], [1.59, 4.41, 37.36], [-5.4, 7.91, 35.89], [1.53, 6.12, 35.47], [-0.91, 5.66, 35.18], [0.07, 5.17, 33.72], [-5.7, 8.06, 33.36], [1.23, 6.27, 33.01], [2.23, 5.77, 31.57], [-0.21, 5.32, 31.21], [2.05, 4.19, 30.85], [-0.32, 7.05, 29.4], [1.94, 5.92, 29.05], [-0.52, 5.46, 28.7], [0.46, 4.96, 27.24], [-0.66, 7.16, 26.9], [1.58, 6.09, 26.62], [0.4, 3.33, 37.83], [-1.99, 2.85, 37.75], [0.25, 1.73, 37.36], [-6.74, 5.23, 35.89], [0.19, 3.44, 35.47], [-2.25, 2.98, 35.18], [-1.27, 2.49, 33.72], [-7.04, 5.38, 33.36], [-0.11, 3.59, 33.01], [0.89, 3.09, 31.57], [-1.55, 2.63, 31.21], [0.71, 1.5, 30.86], [-1.66, 4.36, 29.41], [0.6, 3.24, 29.11], [-1.85, 2.78, 28.7], [-0.81, 2.26, 27.28], [-1.96, 4.51, 26.85], [0.3, 3.38, 26.78]], "relaxed_positions_A": [[-4.02, 4.02, 7.05], [-2.01, 6.03, 6.97], [-2.01, 6.03, 9.8], [-4.02, 4.02, 9.84], [-4.02, 4.02, 12.66], [-2.01, 6.03, 12.66], [-2.01, 6.03, 15.5], [-4.02, 4.02, 15.5], [-4.02, 4.02, 18.35], [-2.01, 6.03, 18.35], [-1.97, 5.98, 21.22], [-4.0, 4.04, 21.16], [-4.12, 3.97, 24.06], [-1.72, 5.95, 24.28], [-4.02, 8.04, 7.05], [-2.01, 10.05, 6.97], [-2.01, 10.05, 9.8], [-4.02, 8.04, 9.84], [-4.02, 8.04, 12.66], [-2.01, 10.05, 12.66], [-2.01, 10.05, 15.5], [-4.02, 8.04, 15.5], [-4.02, 8.04, 18.35], [-2.01, 10.05, 18.35], [-2.03, 10.06, 21.12], [-4.01, 7.99, 21.22], [-3.71, 7.87, 24.1], [-2.16, 10.11, 23.78], [-4.02, 12.06, 7.05], [-6.03, 6.03, 6.97], [-6.03, 6.03, 9.8], [-4.02, 12.06, 9.84], [0.0, 0.0, 12.66], [-6.03, 6.03, 12.66], [-6.03, 6.03, 15.5], [0.0, 0.0, 15.5], [0.0, 0.0, 18.35], [-6.03, 6.03, 18.35], [-6.02, 6.01, 21.21], [3.95, 8.03, 21.14], [-0.11, 0.06, 23.93], [-6.0, 5.94, 24.03], [0.0, 4.02, 7.05], [2.01, 6.03, 6.97], [2.01, 6.03, 9.8], [0.0, 4.02, 9.84], [0.0, 4.02, 12.66], [2.01, 6.03, 12.66], [2.01, 6.03, 15.5], [0.0, 4.02, 15.5], [0.0, 4.02, 18.35], [2.01, 6.03, 18.35], [2.03, 5.98, 21.11], [0.05, 4.02, 21.24], [0.15, 3.88, 24.22], [2.38, 5.72, 24.84], [0.0, 8.04, 7.05], [-2.01, 2.01, 6.97], [-2.01, 2.01, 9.8], [0.0, 8.04, 9.84], [0.0, 8.04, 12.66], [-2.01, 2.01, 12.66], [-2.01, 2.01, 15.5], [0.0, 8.04, 15.5], [0.0, 8.04, 18.35], [-2.01, 2.01, 18.35], [-2.02, 2.04, 21.18], [0.02, 7.98, 21.17], [-0.13, 8.26, 23.92], [-2.13, 2.02, 23.96], [-4.32, 4.04, 37.86], [-6.71, 3.56, 37.77], [-4.47, 2.44, 37.38], [-3.42, 1.91, 35.92], [-4.53, 4.14, 35.5], [-6.97, 3.69, 35.21], [-5.99, 3.2, 33.74], [-3.73, 2.07, 33.39], [-4.83, 4.29, 33.03], [-3.83, 3.79, 31.59], [-6.26, 3.33, 31.22], [-4.01, 2.2, 30.88], [-6.36, 5.05, 29.42], [-4.1, 3.92, 29.11], [-6.55, 3.48, 28.69], [-5.49, 2.95, 27.27], [-6.62, 5.23, 26.77], [-4.29, 4.01, 26.76], [-1.64, 9.4, 37.86], [-4.03, 8.92, 37.77], [-1.79, 7.8, 37.38], [-0.74, 7.27, 35.92], [-1.85, 9.5, 35.5], [-4.29, 9.04, 35.21], [-3.31, 8.55, 33.74], [-1.05, 7.43, 33.39], [-2.15, 9.65, 33.03], [-1.15, 9.15, 31.59], [-3.58, 8.7, 31.21], [-1.33, 7.57, 30.88], [-3.68, 10.42, 29.41], [-1.42, 9.29, 29.11], [-3.9, 8.85, 28.69], [-2.84, 8.34, 27.22], [-3.91, 10.54, 26.85], [-1.58, 9.37, 26.71], [-0.97, 0.69, 37.86], [0.66, 8.25, 37.77], [2.9, 7.13, 37.38], [-4.09, 10.62, 35.92], [-1.18, 0.8, 35.5], [0.4, 8.37, 35.21], [1.38, 7.88, 33.74], [-4.4, 10.77, 33.39], [-1.48, 0.94, 33.03], [-0.48, 0.44, 31.59], [1.11, 8.02, 31.21], [3.36, 6.89, 30.87], [-3.01, 1.7, 29.43], [-0.75, 0.58, 29.1], [0.82, 8.17, 28.7], [1.84, 7.68, 27.24], [-3.22, 1.85, 26.79], [-0.92, 0.66, 26.71], [-2.98, 6.72, 37.86], [-5.37, 6.24, 37.77], [-3.13, 5.12, 37.38], [-2.08, 4.59, 35.92], [-3.19, 6.82, 35.5], [-5.63, 6.36, 35.21], [-4.65, 5.88, 33.74], [-2.39, 4.75, 33.39], [-3.49, 6.97, 33.03], [-2.49, 6.47, 31.59], [-4.93, 6.01, 31.22], [-2.67, 4.88, 30.88], [-5.04, 7.75, 29.41], [-2.75, 6.6, 29.12], [-5.24, 6.16, 28.71], [-4.2, 5.63, 27.29], [-5.33, 7.87, 26.92], [-3.12, 6.77, 26.84], [1.71, 6.05, 37.86], [-0.68, 5.57, 37.77], [1.56, 4.45, 37.38], [-5.43, 7.94, 35.92], [1.5, 6.15, 35.5], [-0.94, 5.69, 35.21], [0.04, 5.21, 33.74], [-5.74, 8.1, 33.39], [1.2, 6.3, 33.03], [2.2, 5.8, 31.59], [-0.23, 5.35, 31.22], [2.02, 4.22, 30.87], [-0.34, 7.08, 29.42], [1.93, 5.94, 29.05], [-0.53, 5.49, 28.71], [0.47, 4.98, 27.28], [-0.64, 7.18, 26.93], [1.58, 6.11, 26.63], [0.37, 3.37, 37.86], [-2.02, 2.89, 37.77], [0.22, 1.77, 37.38], [-6.77, 5.26, 35.92], [0.16, 3.47, 35.5], [-2.28, 3.02, 35.21], [-1.3, 2.53, 33.74], [-7.08, 5.42, 33.39], [-0.14, 3.62, 33.03], [0.86, 3.12, 31.59], [-1.57, 2.66, 31.22], [0.68, 1.53, 30.88], [-1.68, 4.39, 29.42], [0.58, 3.26, 29.13], [-1.87, 2.8, 28.7], [-0.8, 2.27, 27.31], [-1.96, 4.54, 26.87], [0.33, 3.39, 26.8]], "largest_force_eV_per_A": 0.02}, "notes_on_the_results": {"warnings": ["The Fermi level has reached r²SCAN's own conduction band, whose carriers hold it back, so the barriers are less sure. The edges are read just behind the relaxed atoms."]}, "run_times": ["structure search with the learned potential PET-MAD and D3 (178 atoms): 202 s on 16 vCPUs (Intel Xeon).", "r²SCAN+rVV10 potentials and edges of a bulk crystal in our DFT code (2 atoms): 4 s on 16 vCPUs (AMD EPYC).", "HSE06 band edges of a bulk crystal in our DFT code (2 atoms): 10 s on 16 vCPUs (Intel Xeon).", "r²SCAN+rVV10 relaxation of a slab in our DFT code, 3 runs (70 to 178 atoms): 44 to 361 s each on 16 vCPUs (AMD EPYC).", "r²SCAN+rVV10 single point of a slab in our DFT code, 3 runs (70 to 178 atoms): 77 to 643 s each on 16 vCPUs (AMD EPYC, Intel Xeon)."]}